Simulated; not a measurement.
{"series": "Adsorption of light diatomic gases on Si(100)-(2×1), with one Cl on each dimer atom", "what_changes": "the molecule", "about": "These values are gathered from the members' own records, and the series may have further members that aren't given here. A pair of members is compared in the methods that have both. The methods disagree on it if two put it in opposite orders, each by more than any stated margin, and it's otherwise too close to tell if one is within that margin. Signs are counted likewise. A percentage is null where the mean size is within the margin. Agreement between methods doesn't show that they're right.", "quantities": [{"quantity": "adsorption energy, in eV", "methods_and_checks": ["Plane-wave PAW DFT, with one adsorbate in a periodic slab's cell. A learned potential proposed the poses, r²SCAN+rVV10 relaxed the best, and the other functionals took its lowest structure, which they relaxed again on metals and left as it was elsewhere, so another form may be lower in them. Each value is for the lowest structure found in which the adsorbate stays whole, counted from the clean slab and the free adsorbate, and is negative for binding. A member that reacted in every start, or in effect in its lowest structure, is missing. Reactions weren't searched for and no barrier was calculated, so a member with no remark on a lower product may be only metastable too. Members can also differ in their cell, as each one's coverage shows, and unlike surfaces in their slab's thickness and in how fully they're ended."], "members": [{"member": "H2", "note": "0.8 per nm²; no bond to the surface; its class is unchecked against measurements", "r²SCAN+rVV10": -0.04, "rev-vdW-DF2": -0.04, "RPBE-D3": -0.06, "HSE06-D3": -0.06, "ωB97M-V": -0.05}, {"member": "N2", "note": "0.8 per nm²; no bond to the surface; its class is unchecked against measurements", "r²SCAN+rVV10": -0.09, "rev-vdW-DF2": -0.08, "RPBE-D3": -0.1, "HSE06-D3": -0.11, "ωB97M-V": -0.1}, {"member": "CO", "note": "0.8 per nm²; no bond to the surface; its class is unchecked against measurements", "r²SCAN+rVV10": -0.1, "rev-vdW-DF2": -0.09, "RPBE-D3": -0.1, "HSE06-D3": -0.12, "ωB97M-V": -0.11}, {"member": "NO", "note": "0.8 per nm²; no bond to the surface; the search also met a lower product of a reaction, at -1.46 eV in r²SCAN+rVV10; its class is unchecked against measurements; its own record has a doubt", "r²SCAN+rVV10": -0.11, "rev-vdW-DF2": -0.11, "RPBE-D3": -0.1, "HSE06-D3": -0.1}], "agreement": {"margin": 0.05, "all methods": {"on_each_member's_sign": {"agree": 3, "disagree": 0, "too_close_to_tell": 1}, "on_each_pair's_order": {"agree": 0, "disagree": 0, "too_close_to_tell": 6}}, "rev-vdW-DF2 against r²SCAN+rVV10": {"on_each_member's_sign": {"agree": 3, "disagree": 0, "too_close_to_tell": 1}, "on_each_pair's_order": {"agree": 1, "disagree": 0, "too_close_to_tell": 5}, "mean_difference": 0.005, "mean_absolute_difference_as_percent_of_the_mean_size": 5.9, "mean_absolute_difference_in_changes_between_members_as_percent_of_their_mean_size": null}, "RPBE-D3 against r²SCAN+rVV10": {"on_each_member's_sign": {"agree": 3, "disagree": 0, "too_close_to_tell": 1}, "on_each_pair's_order": {"agree": 0, "disagree": 0, "too_close_to_tell": 6}, "mean_difference": -0.005, "mean_absolute_difference_as_percent_of_the_mean_size": 11.8, "mean_absolute_difference_in_changes_between_members_as_percent_of_their_mean_size": null}, "HSE06-D3 against r²SCAN+rVV10": {"on_each_member's_sign": {"agree": 3, "disagree": 0, "too_close_to_tell": 1}, "on_each_pair's_order": {"agree": 1, "disagree": 0, "too_close_to_tell": 5}, "mean_difference": -0.0125, "mean_absolute_difference_as_percent_of_the_mean_size": 20.6, "mean_absolute_difference_in_changes_between_members_as_percent_of_their_mean_size": null}, "ωB97M-V against r²SCAN+rVV10": {"on_each_member's_sign": {"agree": 2, "disagree": 0, "too_close_to_tell": 1}, "on_each_pair's_order": {"agree": 1, "disagree": 0, "too_close_to_tell": 2}, "mean_difference": -0.01, "mean_absolute_difference_as_percent_of_the_mean_size": 13.0, "mean_absolute_difference_in_changes_between_members_as_percent_of_their_mean_size": null}}}]}